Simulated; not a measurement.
{"title": "A surface atom desorbs with its end groups (the surface: bare GaN(10-10); the earlier steps: 3 × HBr on one Ga; what leaves with it: Br₃; the atom: Ga)", "sort": "a surface atom desorbs with its end groups", "series": [{"series": "A surface atom desorbs with its end groups (the earlier steps: 3 × HBr on one cation; what leaves with it: Br₃)", "what_changes": "the surface and its site", "here": "bare GaN(10-10); Ga"}, {"series": "A surface atom desorbs with its end groups (the surface: bare GaN(10-10); the earlier steps: 3 × HX on one Ga; what leaves with it: X₃; the atom: Ga)", "what_changes": "the halogen X", "here": "Br"}], "method": "The structures were to be converged with r²SCAN+rVV10 on a slab, in VASP 6.6.1, after any search for them with a learned potential.", "no_result": "The step wasn't searched, since the product of the earlier step *GaBr + *N + HBr(g) → *GaBr–Br + *N–H rearranged as it relaxed. ", "run_times": ["search for the lowest product with the learned potential PET-MAD and D3(BJ), 3 runs (98 to 100 atoms): 213 to 345 s each on 16 vCPUs (AMD EPYC).", "r²SCAN+rVV10 relaxation in VASP, with the learned potential PET-MAD choosing the steps, 3 runs (96 to 98 atoms): 570 to 1,180 s each on 16 vCPUs (AMD EPYC).", "r²SCAN+rVV10 single point in VASP, after a rough start in RPBE, 8 runs (96 to 100 atoms): 285 to 860 s each on 32 vCPUs (AMD EPYC, Intel Xeon).", "r²SCAN+rVV10 relaxation of a molecule in VASP, with the learned potential PET-MAD choosing the steps (2 atoms): 61 s on 8 vCPUs (AMD EPYC).", "r²SCAN+rVV10 single point of a molecule in VASP, after a rough start in RPBE (2 atoms): 95 s on 8 vCPUs (AMD EPYC).", "r²SCAN+rVV10 relaxation in VASP, with the learned potential PET-MAD choosing the steps, 5 runs (98 to 100 atoms): 375 to 1,535 s each on 32 vCPUs (AMD EPYC, Intel Xeon)."]}